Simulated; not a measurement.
{"series": "Co in place of Nb at the dislocations of Nb", "what_changes": "the dislocation", "about": "These values are gathered from the members' own records, and the series may have further members that aren't given here. A pair of members is compared in the methods that have both. The methods disagree on it if two put it in opposite orders, each by more than any stated margin, and it's otherwise too close to tell if one is within that margin. Signs are counted likewise. A percentage is null where the mean size is within the margin. Agreement between methods doesn't show that they're right.", "quantities": [{"quantity": "the binding energy at the best place found, in eV (positive for attraction)", "methods_and_checks": ["Plane-wave PAW DFT, on periodic arrays of dislocations 1 to 4 nm apart. PBEsol relaxed the structures, or RPBE those of Fe, Co and Ni, and the other methods are single points. This kind of calculation narrowly missed its check against measurements. r²SCAN gave 9 of 13 bindings within a factor of 1.5 (median error 18%), while H in Al, N in Fe, O in Ta and Ag in Al were 36 to 70% too weak. Differences between like cases had 13 of 16 signs right, but a median error of 53%, where 50% was allowed. That covers only the hosts Al, Fe, Ni, Cu, Ag, Ta and W."], "members": [{"member": "1/2⟨111⟩ edge dislocation", "PBEsol": 0.71, "r²SCAN": 0.56, "RPBE": 0.65}, {"member": "1/2⟨111⟩ screw dislocation", "note": "Its record lists doubts.", "PBEsol": -0.04, "r²SCAN": 0.0, "RPBE": -0.02}, {"member": "1/2⟨111⟩ 71° mixed dislocation", "PBEsol": 0.71, "r²SCAN": 0.59, "RPBE": 0.67}], "agreement": {"margin": 0.03, "all methods": {"on_each_member's_sign": {"agree": 2, "disagree": 0, "too_close_to_tell": 1}, "on_each_pair's_order": {"agree": 2, "disagree": 0, "too_close_to_tell": 1}}, "r²SCAN against PBEsol": {"on_each_member's_sign": {"agree": 2, "disagree": 0, "too_close_to_tell": 1}, "on_each_pair's_order": {"agree": 2, "disagree": 0, "too_close_to_tell": 1}, "mean_difference": -0.0767, "mean_absolute_difference_as_percent_of_the_mean_size": 21.2, "mean_absolute_difference_in_changes_between_members_as_percent_of_their_mean_size": 25.3}, "RPBE against PBEsol": {"on_each_member's_sign": {"agree": 2, "disagree": 0, "too_close_to_tell": 1}, "on_each_pair's_order": {"agree": 2, "disagree": 0, "too_close_to_tell": 1}, "mean_difference": -0.0267, "mean_absolute_difference_as_percent_of_the_mean_size": 8.2, "mean_absolute_difference_in_changes_between_members_as_percent_of_their_mean_size": 10.7}}}]}